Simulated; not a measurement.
{"formula": "Ti10Sn6Sb", "space_group": "P-31m", "property": "magnetic ground state among collinear orders", "method": {"name": "r²SCAN", "program": "dft", "known_error": "On metals with no moment on V to Ni or in an f shell in our tests, it told rightly whether a magnet has a net moment or is an antiferromagnet in 4 of 7, gave moments to 7 of 18 that have no magnetic order, and made weak magnets' moments several times too large. Its competing phases and elements may have used any of our builds. Put on one zero, their energies agreed within 0.13 meV per atom in nine of ten, but about one magnetic run in fifty ended in another state."}, "notes": ["The moments are spins alone, and a site's is that within a sphere whose radius is about 0.4 of its atom's shortest bond.", "A label such as Ti1 counts that element's sites, in the structure's order.", "The values with spin–orbit coupling rest on a further run, with no atom moved and the spins started along c. All the others leave it out."], "caution": "Some of these results are doubtful; see the notes after them.", "structure": {"cell": {"a": 8.189, "c": 5.589}, "sites": [["Ti", "2c", "1/3", "2/3", 0], ["Ti", "2d", "1/3", "2/3", 0.5], ["Ti", "6k", 0.2668, 0, 0.2736], ["Sn", "6k", 0.3893, 0, 0.7558], ["Sb", "1a", 0, 0, 0]], "relaxed_in": "r²SCAN", "starting_structure": "a guess, made by putting other elements into another crystal's structure, and relaxing or resizing it with learned potentials"}, "values": {"magnetic_order": "antiferromagnetic", "kind_of_order_is_decided_in_this_method": true, "net_moment_μB_per_formula_unit": 0.0, "site_moments_μB": {"Ti1": [0.44, -0.44], "Ti3": [0.09, -0.09]}, "with_spin_orbit": {"sizes_of_spin_moments_μB": {"Ti": {"from": 0.0, "to": 0.44}}}, "without_it_on_the_same_k_points": {"sizes_of_spin_moments_μB": {"Ti": {"from": 0.0, "to": 0.44}}}, "list_of_orders": [{"order": "the ground state's order (spins opposed in all of the Ti1–Ti1 pairs at 5.58 Å)", "energy_meV_per_magnetic_atom": -8.5}, {"order": "parallel spins (0.1 μB on Ti)", "energy_meV_per_magnetic_atom": -2.7}, {"order": "no moments", "energy_meV_per_magnetic_atom": 0}]}, "ground_state": {"method": "r²SCAN", "program": "dft", "energy_above_hull_meV_per_atom": 0}, "notes_on_the_results": {"notes": ["By their coarse meshes of k-points, the list's energies can be several meV off.", "Spins are parallel out to 4.73 Å, and opposed in all of the Ti1–Ti1 pairs at 5.59 Å and in all at 7.32 Å. The spins form alternating (001) layers, 5.6 Å apart. Only some starts reach its moments, and DFT often gives such a metal moments that the real one lacks, so this one's may not be real.", "This is the lowest state found from ten collinear starts. The list's distances and energies, per magnetic atom, are from rougher runs with fewer k-points, on the structure relaxed from parallel spins. With the two compared states relaxed and with the full k-points, this state lies 10.8 meV per magnetic atom below the state without moments. The atoms that count as magnetic here are 1/5 of the Ti."]}}